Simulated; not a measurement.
{"title": "Ordered monolayers of R–PO(OH)₂ (R = octadecyl) on bare Ta(110)", "method": "Plane-wave PAW DFT in VASP 6.6.1, at 0 K with no vibrations. rev-vdW-DF2 relaxed the structures, and r²SCAN+rVV10, optB88-vdW and BEEF-vdW are single points on those. The three vdW-DFs use VASP's recommended PAW datasets at 500 eV, and r²SCAN+rVV10 harder ones at 600 eV. The single points have real-space projectors, a dipole correction and on a metal a finer mesh of k-points than the relaxations. Smearing is Gaussian, of 0.15 eV on a metal and otherwise 0.03, and energies are extrapolated to none. At each density, rigid molecules with extended chains were packed from random starts, the learned potential PET-MAD-S with D3 relaxed and varied the best of those, and DFT relaxed the lowest few. The free molecule is the lowest of up to four conformers, with its chain extended. A second search on the potential began from the lowest arrangements of the heads and their protons that it had found with ethyl tails.", "known_errors": "This kind of calculation missed our marks against measured monolayers, each of which was compared at its measured density, or else at the one with the lowest energy per molecule. For 33 layers the change of work function was off by 0.5 to 0.6 eV (69 to 87%, by the functional), mostly too negative, which is about as poor as guessing one value. Only 8 of those were measured from a clean face, and there rev-vdW-DF2 was off by 0.4 eV (56%). The tilts of 22 were off by 23° (109%), mostly too large. The thicknesses of 13 were off by 18%, and the densities of 18 by 19%, both mostly too small. The energies are unchecked. A second, harder search of 55 random layers found a packing over 0.1 eV lower for 3 of them, by up to 0.3 eV (16%). It moved their changes of work function, which depend strongly on the packing, by about 0.14 eV (12%) on average, and by up to 1.6 eV. Finer k-points moved 16 layers' energies by at most 0.02 eV (0.3% on average). The layer is a perfect crystal with at most three molecules in its cell, on a flat face. So small a cell can space the heads unevenly, which overstates a layer's crowding. A real layer has disordered chains, domains and pinholes, and may rebuild the face, as thiolates do on Cu, Ag and Au by binding adatoms. The search started from the stated form of the head, with acidic protons free to move, so another form may be lower. No barrier to forming the layer, or to its falling apart, was calculated. The energies leave out the entropy that a gas loses on binding, and any solvent, so they don't by themselves say which density forms. ", "face": {"name": "bare Ta(110)", "made": "The slab was cut from the bulk crystal, with 4 atomic layers. The lowest 2 are held at the bulk's places. It keeps the lattice constants of r²SCAN+rVV10, and was relaxed again in each layer's own cell."}, "molecule": {"formula": "C₁₈H₃₉O₃P", "smiles": "OP(=O)(O)CCCCCCCCCCCCCCCCCC", "R": "octadecyl"}, "equation": "R–PO(OH)₂ → RPO₃H* + ½ H₂", "notation": "* marks what is on the face, and a negative energy is downhill from the clean face and the gas. A tilt is from the face's normal, and the thickness runs from the clean face's highest atom to each molecule's highest, both other than H, and is averaged over the cell's molecules. The change of work function is that of the vacuum level over the face, against that under the slab.", "layers": [{"molecules_per_nm²": 5.21, "area_per_molecule_Å²": 19.2, "molecules_in_the_cell": 2, "k_points": "5×9", "energy_of_the_equation_per_molecule_eV": {"rev-vdW-DF2": -4.46, "r²SCAN+rVV10": -4.75, "optB88-vdW": -5.21, "BEEF-vdW": -3.56}, "energy_per_area_in_rev-vdW-DF2_eV_per_nm²": -23.2, "change_of_work_function_eV": {"rev-vdW-DF2": -2.77, "r²SCAN+rVV10": -2.98, "optB88-vdW": -2.75, "BEEF-vdW": -2.71}, "work_function_of_the_clean_slab_eV": {"rev-vdW-DF2": 5.01, "r²SCAN+rVV10": 5.0, "optB88-vdW": 4.99, "BEEF-vdW": 5.01}, "tilt_of_each_tail_degrees": [25, 25], "thickness_Å": 24.1, "gauche_bonds_within_the_cell's_tails": 0, "each_molecule's_bonds_to_the_face_Å": ["O–Ta 2.20, O–Ta 2.23", "O–Ta 2.22, O–Ta 2.27, O–Ta 2.34, O–Ta 2.35"], "packings_relaxed_with_the_potential": 236, "DFT's_other_packings_above_it_eV_per_molecule": [0.1, 0.11, 0.13, 0.14]}, {"molecules_per_nm²": 4.35, "area_per_molecule_Å²": 23.0, "molecules_in_the_cell": 1, "k_points": "8×10", "energy_of_the_equation_per_molecule_eV": {"rev-vdW-DF2": -4.47, "r²SCAN+rVV10": -4.68, "optB88-vdW": -5.25, "BEEF-vdW": -3.9}, "energy_per_area_in_rev-vdW-DF2_eV_per_nm²": -19.4, "change_of_work_function_eV": {"rev-vdW-DF2": -2.46, "r²SCAN+rVV10": -2.67, "optB88-vdW": -2.43, "BEEF-vdW": -2.39}, "work_function_of_the_clean_slab_eV": {"rev-vdW-DF2": 5.04, "r²SCAN+rVV10": 5.01, "optB88-vdW": 4.99, "BEEF-vdW": 5.01}, "tilt_of_each_tail_degrees": [40], "thickness_Å": 21.3, "gauche_bonds_within_the_cell's_tails": 0, "each_molecule's_bonds_to_the_face_Å": ["O–Ta 2.10, O–Ta 2.17"], "packings_relaxed_with_the_potential": 236, "DFT's_other_packings_above_it_eV_per_molecule": [0.12, 0.2]}, {"molecules_per_nm²": 3.72, "area_per_molecule_Å²": 26.8, "molecules_in_the_cell": 2, "k_points": "4×9", "energy_of_the_equation_per_molecule_eV": {"rev-vdW-DF2": -4.58, "r²SCAN+rVV10": -4.91, "optB88-vdW": -5.29, "BEEF-vdW": -3.81}, "energy_per_area_in_rev-vdW-DF2_eV_per_nm²": -17.1, "change_of_work_function_eV": {"rev-vdW-DF2": -2.33, "r²SCAN+rVV10": -2.54, "optB88-vdW": -2.31, "BEEF-vdW": -2.29}, "work_function_of_the_clean_slab_eV": {"rev-vdW-DF2": 4.98, "r²SCAN+rVV10": 5.0, "optB88-vdW": 4.99, "BEEF-vdW": 5.0}, "tilt_of_each_tail_degrees": [49, 50], "thickness_Å": 18.2, "gauche_bonds_within_the_cell's_tails": 0, "each_molecule's_bonds_to_the_face_Å": ["O–Ta 2.26, O–Ta 2.29, O–Ta 2.29, O–Ta 2.33", "O–Ta 2.23, O–Ta 2.25, O–Ta 2.25"], "packings_relaxed_with_the_potential": 234, "DFT's_other_packings_above_it_eV_per_molecule": [0.14, 0.15, 0.21]}], "between_the_densities": {"molecules_per_nm²_with_the_lowest_energy_per_molecule": {"rev-vdW-DF2": 3.72, "r²SCAN+rVV10": 3.72, "optB88-vdW": 3.72, "BEEF-vdW": 4.35}, "one_density_is_within_0.05_eV_of_the_lowest_in_every_method": false, "energy_of_each_added_molecule_eV": {"from 3.72 to 4.35 per nm²": {"rev-vdW-DF2": -3.8, "r²SCAN+rVV10": -3.3, "optB88-vdW": -5.0, "BEEF-vdW": -4.4}, "from 4.35 to 5.21 per nm²": {"rev-vdW-DF2": -4.4, "r²SCAN+rVV10": -5.1, "optB88-vdW": -5.0, "BEEF-vdW": -1.9}}, "note": "An added molecule's energy is a small difference between two layers, which magnifies their errors several times."}, "structure_of_one_layer": {"molecules_per_nm²": 4.35, "cell_Å": [[4.754, 2.689, 0.0], [-3.803, 2.689, 0.0], [0.0, 0.0, 54.0]], "atoms_Å": ["Ta 0.95 1.34 1.00 held", "Ta 1.90 2.69 3.33 held", "Ta -1.90 1.35 5.66", "Ta -0.96 2.67 8.11", "Ta 0.00 4.03 1.00 held", "Ta 0.00 0.00 3.33 held", "Ta 0.97 1.37 5.65", "Ta 1.90 2.70 8.13", "Ta -1.90 1.34 1.00 held", "Ta -0.95 2.69 3.33 held", "Ta -0.01 4.01 5.65", "Ta 0.00 0.01 7.73", "O -0.84 2.55 10.27", "P 0.50 2.38 11.02", "O 1.73 2.83 10.22", "O 0.72 0.86 11.47", "C 0.38 3.34 12.54", "C 1.63 3.31 13.42", "C 1.58 4.37 14.53", "C 2.79 4.32 15.46", "C 2.81 5.45 16.49", "C 4.02 5.40 17.43", "C 4.06 6.54 18.44", "C 5.27 6.48 19.37", "C 5.31 7.62 20.39", "C 6.52 7.57 21.32", "C 6.55 8.71 22.34", "C 7.76 8.68 23.28", "C 7.75 9.81 24.30", "C 8.95 9.80 25.25", "C 8.91 10.93 26.28", "C 10.09 10.92 27.26", "C 10.03 12.07 28.26", "C 11.20 12.09 29.24", "H 1.49 0.42 10.99", "H 0.17 4.37 12.20", "H -0.51 2.99 13.09", "H 1.76 2.31 13.85", "H 2.52 3.50 12.79", "H 1.51 5.37 14.06", "H 0.65 4.24 15.12", "H 2.82 3.34 15.98", "H 3.72 4.36 14.86", "H 2.79 6.42 15.96", "H 1.88 5.42 17.09", "H 4.02 4.43 17.97", "H 4.95 5.41 16.83", "H 3.13 6.52 19.05", "H 4.05 7.50 17.91", "H 6.20 6.49 18.77", "H 5.27 5.51 19.91", "H 4.38 7.61 21.00", "H 5.30 8.59 19.85", "H 6.54 6.60 21.85", "H 7.45 7.60 20.72", "H 6.53 9.68 21.81", "H 5.62 8.68 22.94", "H 8.69 8.73 22.68", "H 7.79 7.71 23.80", "H 6.82 9.75 24.90", "H 7.71 10.78 23.78", "H 9.00 8.82 25.77", "H 9.89 9.86 24.66", "H 8.89 11.90 25.75", "H 7.96 10.87 26.85", "H 11.04 10.97 26.69", "H 10.11 9.96 27.80", "H 9.99 13.03 27.71", "H 9.08 12.01 28.83", "H 11.24 11.17 29.84", "H 12.16 12.17 28.70", "H 11.13 12.94 29.94"]}, "run_times": ["rev-vdW-DF2 relaxation of a molecule in VASP, with the learned potential PET-MAD-S choosing the steps, 3 runs (61 atoms): 573 to 789 s each on 32 vCPUs (AMD EPYC).", "single points of a molecule in VASP, in rev-vdW-DF2, optB88-vdW, BEEF-vdW (61 atoms): 480 s on 32 vCPUs (AMD EPYC).", "single points of a molecule in VASP, in r²SCAN+rVV10 (61 atoms): 666 s on 32 vCPUs (Intel Xeon).", "rev-vdW-DF2 relaxation of a molecule in VASP, with the learned potential PET-MAD-S choosing the steps (2 atoms): 160 s on 8 vCPUs (AMD EPYC).", "single points of a molecule in VASP, in rev-vdW-DF2, optB88-vdW, BEEF-vdW (2 atoms): 206 s on 8 vCPUs (AMD EPYC).", "single points of a molecule in VASP, in r²SCAN+rVV10 (2 atoms): 183 s on 8 vCPUs (AMD EPYC).", "search over packings with the learned potential PET-MAD-S and D3, 12 runs (44 to 148 atoms): 200 to 2,380 s each on 32 vCPUs (AMD EPYC, Intel Xeon).", "rev-vdW-DF2 relaxation in VASP, with the learned potential PET-MAD-S choosing the steps, 14 runs (72 to 148 atoms): 2,291 to 9,808 s each on 32 vCPUs (AMD EPYC, Intel Xeon).", "rev-vdW-DF2 relaxation in VASP, with the learned potential PET-MAD-S choosing the steps, 7 runs (12 to 28 atoms): 751 to 1,867 s each on 16 vCPUs (AMD EPYC, Intel Xeon).", "single points in VASP, in rev-vdW-DF2, optB88-vdW, BEEF-vdW, 3 runs (72 to 148 atoms): 2,530 to 7,518 s each on 32 vCPUs (AMD EPYC).", "single points in VASP, in r²SCAN+rVV10, 6 runs (12 to 148 atoms): 2,984 to 13,808 s each on 32 vCPUs (AMD EPYC, Intel Xeon).", "single points in VASP, in rev-vdW-DF2, with spin, 3 runs (72 to 148 atoms): 1,441 to 2,451 s each on 32 vCPUs (AMD EPYC, Intel Xeon).", "single points in VASP, in rev-vdW-DF2, optB88-vdW, BEEF-vdW, 3 runs (12 to 28 atoms): 3,266 to 8,278 s each on 16 vCPUs (AMD EPYC).", "search over packings with the learned potential PET-MAD-S and D3, 6 runs (24 to 72 atoms): 95 to 735 s each on 16 vCPUs (AMD EPYC, Intel Xeon)."]}